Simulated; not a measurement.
{"material": "amorphous Si₆₆Y₂₃La₁₁ oxide", "family": "silicate, aluminate and oxynitride glasses", "design": {"Al": 0, "Mg": 0, "Sr": 0, "La": 11, "Y": 23, "Sc": 0, "Ta": 0, "Ti": 0, "nitrogen": 0}, "nominal_atomic_percent": {"Si": 23.32, "Y": 8.13, "La": 3.89, "O": 64.66}, "method": "One small cell of this glass, which a learned potential quenched from the melt. r²SCAN in the DFT code relaxed the atoms without spin, in a cell whose volume the potential had set, and HSE06 was run on the result. A gap lies between a cell's highest filled and lowest empty levels at Γ, so tail and defect states count. The formation energy is from the elements' crystals and O₂ and N₂ molecules, with no correction. The quench is many orders of magnitude faster than any real melt's, and the glass has no hydrogen or pores, so a deposited film may be denser or lighter. This composition may crystallise or unmix when it is really melted.", "check_against_measurements": "None of these values has been checked against measurements.", "atoms_in_the_cell": {"La": 4, "O": 53, "Si": 19, "Y": 6}, "shows_crystalline_order": false, "formation_energy_ev_per_atom": -3.207, "r2scan_gap_ev": 4.704, "hse06_gap_ev": 5.995, "relaxation": {"converged": true, "steps": 10, "energy_change_ev": -0.16, "largest_force_left_ev_per_angstrom": 0.017}, "structure_from_the_learned_potential": {"cubic_cell_side_angstrom": 10.577, "positions_angstrom": {"La": [[9.66, 3.867, 0.013], [3.156, 6.615, 5.517], [7.175, 10.562, 1.297], [7.148, 1.082, 4.75]], "O": [[0.677, 1.968, 6.682], [8.114, 3.897, 2.166], [4.418, 0.719, 4.571], [6.417, 3.468, 0.241], [10.333, 10.045, 6.409], [8.151, 7.407, 2.813], [0.171, 2.362, 2.169], [0.557, 0.774, 4.311], [9.209, 2.711, 4.233], [6.926, 5.363, 6.953], [8.51, 1.51, 0.276], [3.822, 9.461, 9.451], [3.218, 2.685, 2.059], [8.97, 8.516, 8.276], [4.272, 4.93, 10.261], [9.21, 6.438, 6.626], [4.048, 8.88, 5.459], [8.068, 5.021, 4.605], [5.511, 3.662, 8.257], [3.244, 5.251, 3.446], [8.814, 0.517, 3.026], [6.335, 1.966, 2.609], [9.367, 0.533, 8.544], [4.588, 4.855, 5.905], [7.629, 10.229, 6.821], [2.498, 7.95, 3.038], [8.794, 6.165, 0.437], [6.805, 0.653, 9.065], [8.469, 3.015, 8.803], [10.242, 5.012, 3.033], [5.562, 4.431, 2.558], [4.124, 2.39, 10.101], [1.682, 3.533, 0.132], [2.369, 0.118, 6.243], [0.133, 4.435, 6.211], [2.072, 8.949, 0.719], [5.432, 7.38, 3.108], [0.002, 7.744, 1.802], [4.462, 10.17, 1.291], [6.141, 2.937, 5.713], [6.6, 9.515, 3.588], [5.032, 0.232, 7.054], [7.163, 7.394, 5.211], [2.341, 0.837, 0.203], [8.302, 8.628, 0.54], [2.126, 6.301, 0.97], [10.575, 5.395, 8.785], [3.789, 7.026, 8.323], [2.345, 3.94, 7.534], [5.492, 7.45, 10.42], [1.351, 6.64, 6.957], [6.018, 8.713, 8.323], [2.152, 3.298, 4.88]], "Si": [[8.972, 4.216, 3.559], [9.168, 9.887, 7.522], [7.875, 6.056, 5.822], [10.044, 1.522, 3.329], [3.923, 10.449, 5.894], [6.575, 3.399, 1.877], [1.625, 7.708, 1.671], [5.798, 4.17, 6.743], [1.407, 3.401, 6.34], [2.803, 2.374, 0.502], [4.657, 8.075, 9.158], [9.025, 7.447, 1.436], [6.315, 10.252, 7.843], [0.016, 5.753, 7.181], [0.848, 0.575, 5.9], [6.875, 7.888, 3.682], [3.189, 10.036, 0.268], [5.11, 3.63, 9.81], [8.279, 1.505, 9.253]], "Y": [[4.36, 6.041, 1.666], [4.295, 3.293, 4.13], [1.561, 4.123, 2.642], [2.339, 5.418, 9.12], [4.246, 9.33, 3.265], [7.708, 7.298, 9.385]]}}, "structure_relaxed_by_dft": {"cubic_cell_side_angstrom": 10.577, "positions_angstrom": {"La": [[9.688, 3.815, 0.031], [3.146, 6.604, 5.649], [7.177, 0.005, 1.27], [7.173, 1.113, 4.737]], "O": [[0.662, 1.991, 6.675], [8.101, 3.904, 2.187], [4.409, 0.724, 4.587], [6.396, 3.486, 0.279], [10.311, 10.075, 6.369], [8.185, 7.406, 2.831], [0.139, 2.386, 2.13], [0.555, 0.799, 4.283], [9.198, 2.689, 4.229], [6.9, 5.376, 6.962], [8.515, 1.512, 0.252], [3.88, 9.447, 9.393], [3.181, 2.661, 2.064], [8.974, 8.561, 8.27], [4.232, 4.945, 10.347], [9.193, 6.431, 6.673], [4.028, 8.881, 5.485], [8.053, 4.994, 4.635], [5.493, 3.726, 8.315], [3.226, 5.268, 3.503], [8.82, 0.509, 2.998], [6.314, 1.98, 2.617], [9.376, 0.59, 8.51], [4.569, 4.811, 5.925], [7.637, 10.272, 6.794], [2.595, 7.956, 2.888], [8.833, 6.18, 0.459], [6.812, 0.649, 9.048], [8.455, 3.044, 8.799], [10.24, 5.008, 3.077], [5.547, 4.451, 2.603], [4.126, 2.38, 10.122], [1.674, 3.489, 0.11], [2.353, 0.127, 6.214], [0.145, 4.467, 6.18], [2.088, 8.82, 0.52], [5.466, 7.4, 3.128], [0.024, 7.783, 1.813], [4.432, 10.075, 1.265], [6.171, 2.918, 5.801], [6.631, 9.526, 3.598], [5.027, 0.255, 7.051], [7.182, 7.39, 5.218], [2.346, 0.783, 0.211], [8.319, 8.634, 0.555], [2.046, 6.21, 1.004], [10.548, 5.316, 8.794], [3.837, 6.998, 8.265], [2.334, 3.977, 7.519], [5.553, 7.433, 10.341], [1.326, 6.64, 7.061], [6.055, 8.705, 8.25], [2.136, 3.282, 4.88]], "Si": [[8.973, 4.205, 3.575], [9.175, 9.924, 7.511], [7.873, 6.045, 5.838], [10.041, 1.531, 3.289], [3.914, 10.448, 5.9], [6.558, 3.427, 1.91], [1.633, 7.688, 1.596], [5.782, 4.166, 6.78], [1.399, 3.415, 6.33], [2.793, 2.333, 0.51], [4.707, 8.056, 9.097], [9.053, 7.46, 1.451], [6.32, 10.258, 7.815], [10.575, 5.727, 7.209], [0.837, 0.611, 5.876], [6.908, 7.901, 3.693], [3.195, 9.977, 0.204], [5.077, 3.659, 9.873], [8.271, 1.53, 9.228]], "Y": [[4.325, 6.081, 1.75], [4.256, 3.295, 4.145], [1.567, 4.164, 2.59], [2.307, 5.404, 9.138], [4.272, 9.352, 3.282], [7.735, 7.312, 9.425]]}}, "run_times": ["a learned potential's quench at 7 K/ps in LAMMPS, 4 melts to a run, 4 runs (399 atoms): 2,894 to 4,632 s each on 4 vCPUs (AMD EPYC).", "a learned potential's quench of 6 small cells in LAMMPS (82 atoms): 246 s on 4 vCPUs (AMD EPYC).", "r²SCAN relaxation, 6 runs (82 atoms): 25 to 73 s each on 16 vCPUs (AMD EPYC, Intel Xeon).", "r²SCAN single point, 6 runs (82 atoms): 8 to 16 s each on 16 vCPUs (Intel Xeon).", "HSE06 single point, 6 runs (82 atoms): 26 to 38 s each on 16 vCPUs (Intel Xeon)."]}